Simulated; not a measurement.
{"film": "amorphous In–Ga–Zn oxide (In:Ga:Zn = 5:1:3)", "defect": "one F in place of an O", "series": "F atoms in place of O in amorphous In–Ga–Zn oxide (In:Ga:Zn = 5:1:3), from site to site", "method": "Plane-wave PAW DFT in our DFT code, at the one k-point (¼, ¼, ¼) and at the film's own fixed lattice. r²SCAN found the structures, with the middle of a smooth cutoff at 330 eV in the searches and then at 540 eV. HSE06, DD-PBE0 and HISS are single points at those structures, at 510 eV. DD-PBE0 has 1/ε∞ = 0.255 of exact exchange, by the film's calculated ε∞, and HISS is a double range-separated hybrid. An even number of electrons was relaxed without spin, and then tested for a lower magnetic state in r²SCAN, but not in the hybrids. \"HSE06, relaxed\" is no single point, but has each structure converged again in HSE06. At each charge DFT relaxed starting structures about the site. Where a first round of those gave a form of the wanted sort, with an even number of electrons, a learned potential proposed more. The lowest form of that sort was taken, which needn't be the lowest in the cell. Where hops were searched, it then settled, step by step, into any lower minimum that it reaches with its charge kept, either over less than 0.2 eV or, if that minimum is no hop away, by a way no higher than its lowest hop. The film wasn't annealed about it. At +1 it's the ion F⁻ at the chosen O's site, or within 2.5 Å of it. At −1, r²SCAN searched for a form that traps two further electrons on metals, of which one lies within 4.2 Å of that site or of the ion. Where there is none, or the level (+1/−1) lies over the conduction edge, it's a shallow donor as far as this search shows, and any such trap is at most metastable. Its starts had the ion at or beside its site, so that form and level are for an ion that has had no time to diffuse away. Parting into a neutral vacancy and a distant ion is often lower, and is estimated apart, where both were calculated. That adds the vacancy's formation energy to that of the added ion that is its cell's lowest in r²SCAN, with no interaction or barrier. Charge 0 wasn't searched, since all three traps of one electron that we tested gave it to the band in a larger cell. A hop moves the defect by over 1.5 Å, or changes which anions are bonded to each other. It keeps its charge all the way, and in r²SCAN has a barrier back of at least 0.15 eV. Ways on which the charge leaves for a band weren't aimed at, and don't count. A move of under 2.5 Å counts only if the ion both loses a metal and gains one. Changing places with an O was hardly searched. A hop may only cross the void that it's in, and leaving that can take several times as much, so the lowest doesn't show how mobile it is. Its hops were aimed at places between the film's atoms. Most leave its own site vacant, though an O may move in. Those by way of a second vacancy, which may be far lower, weren't searched. A hop's barrier is r²SCAN's highest saddle over the start, with no zero-point energy or correction for images. Where it has several, those within 0.1 eV of that one were tested too, and some lower ones, as where its prefactor is large. Its rate adds the waiting time over any of them that lengthens the wait by a quarter or more in some method. An untested one may still be the slowest. A rate is along that one way, and counts no time in any minimum but the start. A hop's end may fall further. A single hop may be undone, so these aren't the activation energies of diffusion. Climbing-image nudged elastic bands (NEBs) ran towards the likeliest neighbouring minima. A saddle was sought at each hump, and any that converged was relaxed down both sides, until saddles, or NEBs with no hump, joined the two ends, or a few rounds had run. The lowest hops found are given, with each sort of end in turn. Rates are from harmonic transition-state theory with quantum modes and no thermal expansion, times Skodje and Truhlar's tunnelling factor for a parabolic barrier. A prefactor is one saddle's rate divided by exp(−barrier/kT), so it includes the zero-point energy, which the barrier leaves out. Every method's rate has r²SCAN's prefactor, in which any other mode within 15 cm⁻¹ of zero counts as 15. The modes are the whole cell's, at the lower cutoff. Structures and charges are r²SCAN's. A way that was still unjoined after a few rounds of NEBs was dropped, unless those put it under every joined hop, in which case more were run. In, Ga and Zn count as bonded to O, F or N within 2.65, 2.35 and 2.5 Å, and to Cl within 0.35 more. Two anions are bonded within 2.1 Å, or 2.3 with Cl. A metal's count of O leaves out an added O₂. Its bond to O is broken or made if it passes that length by 0.15 Å on both sides.", "film's_making": "The film is modelled by 6 cubic, periodic and stoichiometric cells of 168 atoms, with no surface and no hydrogen of their own. A learned potential cooled each from a melt, at 10 K/ps from 1,900 to 700 K, at no pressure. 2 more of this film's cells were dropped for beginning to crystallise. r²SCAN relaxed the cells to zero pressure, though a cube keeps a shear stress of about 1 GPa, and aged them: it put a vacancy (neutral, and +2) or a proton at each O, or a hydride beside each metal atom, relaxed, undid that and relaxed again, and kept any form that was over 0.04 eV lower with no O–O or metal–metal bond. A wider search can still find lower ones. A sputtered or ALD film isn't made so, and its structure may differ.", "known_errors": "At 14 sites of seven such defects in two compositions, r²SCAN's search was repeated with about twice the starts and paths. Two, of F and Cl in an O's place, found lower starts and hadn't ended. Of the others' 14 lowest barriers, eight stayed within 0.05 eV, and six fell, by 3 to 23%, so a lower hop is often missed. Converged again in cells four times as large, in r²SCAN at the lower cutoff, 13 barriers moved by 0.06 eV (root mean square; 4% of their mean), and one of them by about 20%. Another, which moves 26 atoms, didn't converge there. At the same structures, 94 r²SCAN barriers, none of them O₂'s, differed in VASP by 0.05 eV (root mean square; 4% of their mean), and the oxide ion's by 9%. Against the RPA at the same structures, 131 barriers of F, Cl, N₂ and the oxide ion differed by 8% in r²SCAN, 4% in HSE06, 5% in DD-PBE0 and 14% in HISS (root mean squares, over their mean of 1.3 eV). These defects' prefactors weren't tested, and nor was the harmonic approximation.", "lab_check": "We know of no measured barrier or rate that is surely this defect's, so these values are unchecked.", "cell": {"atoms": "In40 Ga8 Zn24 O96", "side_Å": 12.96, "film's_density_g/cm³": 6.31}, "site": "cell 3, site 164 (In3Ga), an O that was chosen at random, apart from its cell's others", "charges": [{"charge": "+1", "start": {"it_is": "a fluoride ion", "its_anions": [{"atom": "F", "its_metals_(and_how_many_O_each_has)": "Ga at 2.01 Å (4 O), In at 2.29 Å (5 O), In at 2.35 Å (5 O), In at 2.38 Å (5 O)", "Bader_charge_e": -0.81}]}, "search": "18 relaxations at neighbouring places, 12 NEBs and 13 saddles, some of which may be the same", "hops": [{"hop": "F moves to another place", "its_move_Å": 2.01, "its_metals": {"kept": "In", "lost": "In2Ga", "gained": "Zn"}, "from_its_site_at_the_start_and_the_end_Å": [0.1, 2.0], "an_O_ends_within_1_Å_of_where_it_was": false, "saddles_on_the_way": 1, "film's_change": {"furthest_move": "F by 2.01 Å", "move_over_0.5_Å": "1 F, 3 O, 1 In and 1 Zn", "bonds_broken": "2 In–O and 2 Zn–O", "bonds_made": "2 In–O, 1 Ga–O and 1 Zn–O"}, "saddle": {"its_unstable_mode_moves_most": "F", "its_anions": [{"atom": "F", "its_metals_(and_how_many_O_each_has)": "In at 2.08 Å (5 O)", "Bader_charge_e": -0.8}], "atoms_within_3.5_Å_of_the_moving_F_xyz": "F 0.00 0.00 0.00; In -0.13 -0.13 2.07; Ga 1.52 -0.43 -1.82; O 2.59 0.01 -0.34; Zn 0.21 2.48 -0.86; O 0.69 1.31 -2.24; O -2.52 -0.90 -0.28; O -0.12 -1.18 -2.48; O 1.00 1.64 2.17; In -1.38 -2.34 -1.13; O -1.03 -2.11 2.03; O 1.85 -1.27 2.17; Zn -1.16 0.60 -2.99; In 2.77 1.59 0.93; Zn -0.55 2.79 1.80; O -1.74 1.40 2.53; In 0.90 -3.01 1.54", "imaginary_wavenumber_cm⁻¹": 120}, "end": {"it_is": "a fluoride ion", "its_anions": [{"atom": "F", "its_metals_(and_how_many_O_each_has)": "Zn at 2.04 Å (3 O), In at 2.11 Å (5 O)", "Bader_charge_e": -0.79}]}, "end_over_the_start_eV": {"r²SCAN": 1.29, "HSE06": 1.2, "DD-PBE0": 1.21, "HISS": 1.25, "HSE06, relaxed": 1.2}, "barrier_eV": {"r²SCAN": 1.45, "HSE06": 1.35, "DD-PBE0": 1.36, "HISS": 1.38, "HSE06, relaxed": 1.34}, "barrier's_range_across_methods": {"eV": 0.11, "percent_of_their_mean": 8}, "zero-point_change_eV": 0.0, "rates": {"100 °C": {"prefactor_THz": 10.0, "log10_of_the_rate_per_second": {"r²SCAN": -6.5, "HSE06": -5.2, "DD-PBE0": -5.3, "HISS": -5.6, "HSE06, relaxed": -5.1}, "range_in_decades": 1.4}, "250 °C": {"prefactor_THz": 11.0, "log10_of_the_rate_per_second": {"r²SCAN": -0.9, "HSE06": 0.0, "DD-PBE0": 0.0, "HISS": -0.2, "HSE06, relaxed": 0.1}, "range_in_decades": 1.0}, "400 °C": {"prefactor_THz": 11.0, "log10_of_the_rate_per_second": {"r²SCAN": 2.2, "HSE06": 3.0, "DD-PBE0": 2.9, "HISS": 2.8, "HSE06, relaxed": 3.0}, "range_in_decades": 0.8}}}], "barriers_of_the_other_hops_that_were_found,_in_r²SCAN_at_the_lower_cutoff_eV": [1.8, 1.87, 2.16, 2.28, 3.08]}], "note_on_the_runs": "A run of rough relaxations has up to four, with the time of all and the steps of the longest.", "run_times": ["rough r²SCAN relaxations of a search, in our DFT code, 5 runs (168 atoms): 654 to 1,738 s each on 4 vCPUs (Intel Xeon).", "rough r²SCAN bands, with their saddles and descents, in our DFT code, 12 runs (168 atoms): 490 to 3,594 s each on 4 vCPUs (AMD EPYC, Intel Xeon).", "r²SCAN saddle search and single point, in our DFT code (168 atoms): 174 s on 8 vCPUs (AMD EPYC).", "single points in HSE06, DD-PBE0, HISS, with the search for lower states, in our DFT code, 2 runs (168 atoms): 695 to 991 s each on 16 vCPUs (AMD EPYC).", "HSE06 saddle search and single point, in our DFT code (168 atoms): 764 s on 16 vCPUs (AMD EPYC).", "r²SCAN relaxation and single point, in our DFT code (168 atoms): 176 s on 8 vCPUs (AMD EPYC).", "HSE06 relaxation and single point, in our DFT code (168 atoms): 426 s on 16 vCPUs (AMD EPYC).", "the whole cell's rough r²SCAN force constants, by finite differences, in our DFT code, 2 runs (168 atoms): 204 to 215 s each on one H100."]}